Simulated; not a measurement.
{"formula": "Pt3InSb2", "space_group": "Cmcm", "property": "plasma frequency and Fermi velocity", "method": {"name": "r²SCAN", "program": "The DFT code and BoltzTraP2 26.3.1", "known_error": "In our tests on 28 metals, its plasma frequencies missed the measured ones by 13% in the median and were mostly too high, most of all in the magnets Fe and FeSn, at 1.7 and 2.6 times the measured."}, "notes": ["BoltzTraP2 interpolated the bands from 6940 irreducible k-points. The sums over the Fermi surface are at 300 K, without spin–orbit coupling. The plasma frequency is Drude's, unscreened. All electrons are taken to have one mean free path λ, which isn't calculated. Correlations that make electrons heavier are left out."], "structure": {"cell": {"a": 12.478, "b": 7.183, "c": 5.49}, "sites": [["Pt", "4a", 0, 0, 0], ["Pt", "8e", 0.328, 0, 0], ["In", "4c", 0, 0.343, 0.25], ["Sb", "8g", 0.162, 0.8287, 0.25]], "relaxed_in": "r²SCAN", "starting_structure": "a guess, made by putting other elements into another crystal's structure, and relaxing or resizing it with learned potentials"}, "values": {"plasma_frequency_eV": 5.22, "rms_fermi_velocity_1e5_m_per_s": 7.82, "resistivity_times_mean_free_path_1e-16_ohm_m2": 15.1, "lowest_plasma_frequency_eV": 4.87, "highest_plasma_frequency_eV": 5.56, "resistivity_times_mean_free_path_along_best_axis_1e-16_ohm_m2": 12.7, "resistivity_times_mean_free_path_along_worst_axis_1e-16_ohm_m2": 17.3}, "ground_state": {"method": "r²SCAN", "program": "dft", "energy_above_hull_meV_per_atom": 0, "magnetic_order": "none"}, "notes_on_the_results": {"notes": ["The plasma frequency is 5.56 eV along b, 5.20 along a and 4.87 along c, with a root mean square of 5.22. On their own k-mesh, these sums have 0.35 states per eV and atom at the Fermi level.", "The resistivity times λ is 12.7 × 10⁻¹⁶ Ω m² along b, 16.2 along a and 17.3 along c, with a harmonic mean of 15.1."]}, "run_times": {"this_property": ["r²SCAN single point with band energies, 19 runs (12 atoms, 192 k-points): from 10 s (bands at 60 k-points) to 1.9 min (bands at 885 k-points) on 16 vCPUs, summing to 13 min.", "BoltzTraP2, band interpolation and Boltzmann transport, 5 runs (12 atoms): from 7 s (5 bands, 60 irreducible k-points) to 53 s (6 bands, 2,655 irreducible k-points) on 4 vCPUs (AMD EPYC), summing to 93 s.", "BoltzTraP2, band interpolation and Boltzmann transport (12 atoms, 6 bands, 6,940 irreducible k-points): 3.1 min on 32 vCPUs (Intel Xeon).", "Together these used 5.2 vCPU-hours."]}}